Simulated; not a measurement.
{"formula": "CsBr4", "space_group": "P2_1/c", "property": "Bader charges", "method": {"name": "r²SCAN+rVV10, with Bader's analysis of the density", "program": "our DFT code", "known_error": "In our tests on over 100 crystals, our DFT code's and VASP's mean charges of an element differed by 0.01 e in the median, and by about 0.3 e at most, in perchlorates, where our DFT code's match a calculation with all the electrons."}, "notes": ["Sites are numbered by element in the order of the structure's list, and are given only where an element's atoms differ by 0.05 e or more.", "A Bader charge is not an oxidation state: in a salt it's usually smaller, and in an alloy it also counts how the atoms share the space.", "Our own script averages the atoms' charges, and gives any maximum of the density on a bond between two like atoms of a non-metal or metalloid to those atoms.", "The remaining notes are on the crystal's structure and ground state.", "The gap of a halide in r²SCAN+rVV10 is typically 25 to 35% too narrow, by our tests."], "values": {"mean_charges_e": {"Cs": 0.85, "Br": -0.21}, "charges_of_unlike_sites_e": {"Br1": -0.13, "Br2": -0.38, "Br3": -0.02, "Br4": -0.32}, "mean_basin_volumes_Å3": {"Cs": 36.8, "Br": 35.6}}, "structure": {"cell": {"a": 9.317, "b": 8.063, "c": 10.503, "beta": 114.1}, "sites": [["Cs", "4e", 0.2218, 0.1335, 0.3089], ["Br", "4e", 0.0505, 0.6376, 0.9961], ["Br", "4e", 0.1772, 0.5332, 0.4599], ["Br", "4e", 0.3772, 0.7064, 0.3922], ["Br", "4e", 0.4502, 0.1123, 0.6782]], "relaxed_in": "r²SCAN+rVV10", "starting_structure": "a guess, made by putting other elements into another crystal's structure, and relaxing or resizing it with learned potentials"}, "ground_state": {"method": "r²SCAN+rVV10", "program": "our DFT code", "energy_above_hull_meV_per_atom": 0, "magnetic_order": "none"}, "run_times": {"this_property": ["Our DFT code, r²SCAN+rVV10 single point with Bader charges (20 atoms, 60 k-points): 21 s on 16 vCPUs (Intel Xeon)."]}}